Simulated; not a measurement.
{"formula": "Ge5SbTe4", "space_group": "I4/mmm", "property": "Bader charges", "method": {"name": "r²SCAN+rVV10, with Bader's analysis of the density", "program": "our DFT code", "known_error": "In our tests on over 100 crystals, our DFT code's and VASP's mean charges of an element differed by 0.01 e in the median, and by about 0.3 e at most, in perchlorates, where our DFT code's match a calculation with all the electrons."}, "notes": ["Sites are numbered by element in the order of the structure's list, and are given only where an element's atoms differ by 0.05 e or more.", "A Bader charge is not an oxidation state: in a salt it's usually smaller, and in an alloy it also counts how the atoms share the space.", "Our own script averages the atoms' charges, and gives any maximum of the density on a bond between two like atoms of a non-metal or metalloid to those atoms.", "Electrons between the atoms, as in an electride, count as an atom's unless the density has a maximum there.", "The values leave out spin–orbit coupling."], "values": {"mean_charges_e": {"Ge": 0.32, "Sb": -0.07, "Te": -0.39}, "charges_of_unlike_sites_e": {"Ge1": 0.13, "Ge2": 0.4, "Ge3": 0.34}, "mean_basin_volumes_Å3": {"Ge": 20.1, "Sb": 28.8, "Te": 31.5}}, "structure": {"cell": {"a": 4.144, "c": 29.729}, "sites": [["Ge", "2a", 0, 0, 0], ["Ge", "4e", 0, 0, 0.2014], ["Ge", "4e", 0, 0, 0.4028], ["Sb", "2b", 0, 0, 0.5], ["Te", "4e", 0, 0, 0.1002], ["Te", "4e", 0, 0, 0.2998]], "relaxed_in": "r²SCAN+rVV10", "starting_structure": "a guess, made by putting other elements into a known structure and scaling its cell"}, "ground_state": {"method": "r²SCAN+rVV10", "program": "our DFT code", "energy_above_hull_meV_per_atom": 100, "magnetic_order": "none"}, "run_times": {"this_property": ["Our DFT code, r²SCAN+rVV10 single point with Bader charges (10 atoms, 400 k-points): 34 s on 4 vCPUs (AMD EPYC)."]}}